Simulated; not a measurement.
{"film": "amorphous In–Ga oxide (In:Ga = 3:1)", "defect": "an oxygen vacancy", "series": "Oxygen vacancies in amorphous In–Ga oxide (In:Ga = 3:1), from site to site", "method": "Plane-wave PAW DFT in our DFT code, at the one k-point (¼, ¼, ¼) and at the film's own fixed lattice. r²SCAN found the structures, with the middle of a smooth cutoff at 330 eV in the searches and then at 540 eV. HSE06, DD-PBE0 and HISS are single points at those structures, at 510 eV. DD-PBE0 has 1/ε∞ = 0.255 of exact exchange, by the film's calculated ε∞, and HISS is a double range-separated hybrid. An even number of electrons was relaxed without spin, and then tested for a lower magnetic state in r²SCAN, but in the hybrids only at saddles with a narrow gap. \"HSE06, relaxed\" is no single point, but has each structure converged again in HSE06. At each charge DFT relaxed starting structures about the site, and for a full shell that stayed there a learned potential proposed more. The lowest form at the site was taken, which needn't be the lowest in the cell. Where hops were searched, it then settled, step by step, into any lower minimum that it reaches with its electrons kept, either over less than 0.2 eV or, if that minimum is no hop away, by a way no higher than its lowest hop. Values are for the settled form unless they say otherwise. A vacancy lies at that O site of the perfect film which is left over when all O are matched to those by the least movement, so it can move while trapped electrons stay on some of the same metals. An ionised one often settles at another site, and its main level then includes that move. Annealing, which wasn't done, would let an ionised one find lower sites and the glass close up further about it, and so raise its levels. A hop moves an O or H by over 1.5 Å to another site, or changes what an H is bonded to. It keeps any trapped electrons at every minimum and saddle on its way, and in r²SCAN has a barrier back of at least 0.15 eV. Its barrier is r²SCAN's highest saddle over the start, with no zero-point energy or correction for images. Where it has several, those within 0.1 eV of that one were tested too, and some lower ones, as where its prefactor is large. Its rate adds the waiting time over any of them that lengthens the wait by a quarter or more in some method. An untested one may still be the slowest. A rate is along that one way, and counts no time in any minimum but the start. A hop's end may fall further. A single hop may be undone, so these aren't the activation energies of diffusion. Climbing-image nudged elastic bands (NEBs) ran towards the likeliest neighbouring minima. A saddle was sought at each hump, and any that converged was relaxed down both sides, until saddles, or NEBs with no hump, joined the two ends, or a few rounds had run. The lowest hops found are given, with each sort of end in turn. Rates are from harmonic transition-state theory with quantum modes and no thermal expansion, times Skodje and Truhlar's tunnelling factor for a parabolic barrier. A prefactor is one saddle's rate divided by exp(−barrier/kT), so it includes the zero-point energy, which the barrier leaves out. Every method's rate has r²SCAN's prefactor, in which any other mode within 15 cm⁻¹ of zero counts as 15. The modes are the whole cell's, at the lower cutoff. Structures and charges are r²SCAN's. In, Ga and Zn count as bonded to O within 2.65, 2.35 and 2.5 Å, and to H within 2.45, 2.2 and 2.25. A bond to O is broken or made if it passes that by 0.15 Å on both sides. Coordinates are in Å from the O, the vacant site, the H or the middle of two H.", "film's_making": "The film is modelled by 8 cubic, periodic and stoichiometric cells of 180 atoms, with no surface and no hydrogen of their own. A learned potential cooled each from a melt, at 10 K/ps from 1,900 to 700 K, at no pressure. r²SCAN relaxed the cells to zero pressure, though a cube keeps a shear stress of about 1 GPa, and aged them: it put a vacancy (neutral, and +2) or a proton at each O, or a hydride beside each metal atom, relaxed, undid that and relaxed again, and kept any form that was over 0.04 eV lower with no O–O or metal–metal bond. A wider search can still find lower ones. A sputtered or ALD film isn't made so, and its structure may differ.", "known_errors": "At 34 sites r²SCAN's search was repeated with twice the effort and another seed. Of their 50 lowest barriers, 37 stayed within 0.05 eV. The rest moved by a median of 24%, and three several-fold, mostly as the defect began in another form. At the full cutoff and with opposite finite differences, 12 hops' r²SCAN prefactors moved by 0.08 of a decade (root mean square; 20%), but the harmonic approximation itself wasn't tested. Converged again in cells eight times as large, in r²SCAN at the lower cutoff, 61 barriers moved by 0.10 eV (root mean square; 12% of their mean), and most where the defect rearranges the film widely. Nine more had saddles whose filled level lay over r²SCAN's conduction edge or within 0.3 eV of it, and at least four of those ionised. Even with their electrons kept at the defect, the nine fell by 25% on average (17% in HSE06 at those structures), and two by over 75%. At the same structures, 31 r²SCAN barriers differed in VASP by 0.05 eV (root mean square; 6%). Against the RPA at the same structures, 36 barriers of defects with H were on average 12% lower in r²SCAN, and 7 to 8% in HSE06 and DD-PBE0, while HISS's scattered by 12%. For 24 of bare vacancies, the root mean square difference was 5% in HSE06 and DD-PBE0, 10% in r²SCAN and 14% in HISS. ", "lab_check": "We found no measured barrier or rate that is known to be this defect's, so these values are unchecked. Models of films' anneals and transistors' drift that were built on like calculations have missed their tests against measurements.", "cell": {"atoms": "In54 Ga18 O108", "side_Å": 13.27, "film's_density_g/cm³": 6.51}, "site": "cell 1, site 102 (In2Ga2), an O that was chosen at random, apart from its cell's others", "charges": [{"charge": "+2", "start": {"vacant_O_site_in_the_perfect_film": {"its_metals_(and_how_many_O_each_has)": "Ga at 1.89 Å (4 O), Ga at 1.98 Å (5 O), In at 2.15 Å (6 O), In at 2.45 Å (6 O)", "Bader_charge_e": -1.32, "electron's_potential_energy_over_the_mean_at_O_eV": -0.24}}, "search": "12 relaxations at neighbouring places, 16 NEBs and 22 saddles", "hops": [{"hop": "the vacancy moves", "saddles_on_the_way": 1, "film's_change": {"furthest_move": "O by 1.80 Å", "move_over_0.5_Å": "4 O, 1 In and 2 Ga", "bonds_broken": "2 In–O and 2 Ga–O", "bonds_made": "2 In–O and 1 Ga–O"}, "saddle": {"its_unstable_mode_moves_most": "O", "moving_O's_metals": "Ga at 1.79 Å (4 O), In at 2.10 Å (6 O)", "atoms_within_3.5_Å_of_the_moving_O_xyz": "O 0.00 0.00 0.00; Ga 1.60 -0.12 0.78; In -1.56 1.25 -0.65; O -2.70 -0.32 0.55; Ga 0.02 -0.69 -2.73; O 0.00 -2.26 -1.78; O -1.84 -0.20 -2.24; O 1.54 0.93 2.32; In -1.71 -1.32 2.06; O 2.07 -2.04 0.69; O -1.57 2.53 0.96; O 3.24 0.33 0.04; In -2.54 -1.83 -0.99; In -0.31 2.06 2.62; In 0.51 -3.31 -0.04; O -1.56 -2.94 0.60", "imaginary_wavenumber_cm⁻¹": 126}, "end": {"metals_about_the_emptied_site": "In2Ga"}, "end_over_the_start_eV": {"r²SCAN": -0.26, "HSE06": -0.19, "DD-PBE0": -0.19, "HISS": -0.13, "HSE06, relaxed": -0.17}, "barrier_eV": {"r²SCAN": 0.33, "HSE06": 0.39, "DD-PBE0": 0.39, "HISS": 0.45, "HSE06, relaxed": 0.4}, "barrier's_range_across_methods": {"eV": 0.12, "percent_of_their_mean": 31}, "repeats": [{"method": "Exact exchange with RPA correlation in our DFT code, on r²SCAN's orbitals, with a screening cutoff of 200 eV and at the same k-point and structures. The program warns of so coarse a mesh, but in one InGaZnO₄ cell a 2×2×2 one moved a level and two barriers by under 0.01 eV (about 1% of a barrier).", "barrier_eV": 0.41}], "zero-point_change_eV": -0.03, "rates": {"100 °C": {"prefactor_THz": 43.0, "log10_of_the_rate_per_second": {"r²SCAN": 9.2, "HSE06": 8.3, "DD-PBE0": 8.3, "HISS": 7.6, "HSE06, relaxed": 8.3}, "range_in_decades": 1.6}, "250 °C": {"prefactor_THz": 42.0, "log10_of_the_rate_per_second": {"r²SCAN": 10.5, "HSE06": 9.8, "DD-PBE0": 9.8, "HISS": 9.3, "HSE06, relaxed": 9.8}, "range_in_decades": 1.2}, "400 °C": {"prefactor_THz": 41.0, "log10_of_the_rate_per_second": {"r²SCAN": 11.2, "HSE06": 10.7, "DD-PBE0": 10.7, "HISS": 10.3, "HSE06, relaxed": 10.6}, "range_in_decades": 0.9}}}, {"hop": "the vacancy moves", "saddles_on_the_way": 2, "film's_change": {"furthest_move": "O by 2.56 Å", "move_over_0.5_Å": "9 O, 1 Ga and 1 In", "bonds_broken": "4 In–O and 7 Ga–O", "bonds_made": "5 In–O and 2 Ga–O"}, "saddle": {"its_unstable_mode_moves_most": "O", "moving_O's_metals": "Ga at 1.81 Å (4 O), In at 2.10 Å (6 O), In at 2.54 Å (7 O), In at 2.64 Å (6 O)", "atoms_within_3.5_Å_of_the_moving_O_xyz": "O 0.00 0.00 0.00; Ga 1.43 1.10 -0.12; In -1.46 -0.59 1.40; In -1.41 1.74 -1.18; In 0.54 -2.51 -0.62; O -2.69 0.35 -0.02; O 0.69 2.16 -1.50; O -1.58 -2.34 -0.05; O 0.22 -1.54 -2.43; O 1.56 2.00 1.49; O 2.41 -1.79 -0.07; O -1.43 1.16 2.72; O -1.82 0.37 -2.77; In -2.76 -1.26 -1.46; O 3.23 1.05 -0.59; O -0.56 -1.48 3.08", "imaginary_wavenumber_cm⁻¹": 86}, "end": {"metals_about_the_emptied_site": "InGa2"}, "end_over_the_start_eV": {"r²SCAN": -0.06, "HSE06": -0.18, "DD-PBE0": -0.2, "HISS": -0.5, "HSE06, relaxed": -0.19}, "barrier_eV": {"r²SCAN": 0.81, "HSE06": 0.75, "DD-PBE0": 0.74, "HISS": 0.58, "HSE06, relaxed": 0.75}, "barrier's_range_across_methods": {"eV": 0.24, "percent_of_their_mean": 33}, "zero-point_change_eV": 0.04, "other_saddles_that_slow_it": [{"over_r²SCAN's_highest_eV": {"r²SCAN": -0.24, "HSE06": -0.09, "DD-PBE0": -0.08, "HISS": 0.17}, "imaginary_wavenumber_cm⁻¹": 114, "zero-point_change_eV": -0.03, "prefactor_THz": {"100 °C": 72.0, "250 °C": 69.0, "400 °C": 68.0}}], "rates": {"100 °C": {"prefactor_THz": 17.0, "log10_of_the_rate_per_second": {"r²SCAN": 2.2, "HSE06": 3.1, "DD-PBE0": 3.3, "HISS": 3.8, "HSE06, relaxed": 3.1}, "range_in_decades": 1.5}, "250 °C": {"prefactor_THz": 24.0, "log10_of_the_rate_per_second": {"r²SCAN": 5.5, "HSE06": 6.1, "DD-PBE0": 6.2, "HISS": 6.6, "HSE06, relaxed": 6.1}, "range_in_decades": 1.1}, "400 °C": {"prefactor_THz": 27.0, "log10_of_the_rate_per_second": {"r²SCAN": 7.3, "HSE06": 7.8, "DD-PBE0": 7.9, "HISS": 8.2, "HSE06, relaxed": 7.8}, "range_in_decades": 0.8}}, "notes": ["Its rates count the other saddle given too, while the barrier and the prefactor beside them are those of r²SCAN's highest alone. A height over it is from single points at both saddles, as the search left them, with spin tested only at a narrow gap. Relaxed HSE06 takes HSE06's."]}, {"hop": "the vacancy moves", "saddles_on_the_way": 2, "film's_change": {"furthest_move": "O by 1.98 Å", "move_over_0.5_Å": "9 O and 1 In", "bonds_broken": "7 In–O and 1 Ga–O", "bonds_made": "5 In–O"}, "saddle": {"its_unstable_mode_moves_most": "O", "moving_O's_metals": "Ga at 1.82 Å (4 O), In at 2.09 Å (6 O), In at 2.24 Å (5 O)", "atoms_within_3.5_Å_of_the_moving_O_xyz": "O 0.00 0.00 0.00; Ga -0.04 0.26 1.80; In 1.41 -0.19 -1.53; In -1.40 -1.52 -0.84; O -1.99 0.47 -1.52; In -1.13 2.37 -1.06; O 0.22 -1.38 2.51; O -0.19 -1.34 -2.56; O -1.94 0.49 2.22; O 0.30 1.53 -2.59; O 1.87 -2.29 -0.63; O 0.31 1.92 2.42; O 2.58 -0.20 1.73; In 1.84 -2.26 1.40; O -0.65 -3.32 0.07; O 3.00 1.17 -1.12", "imaginary_wavenumber_cm⁻¹": 34}, "end": {"metals_about_the_emptied_site": "In3Ga"}, "end_over_the_start_eV": {"r²SCAN": 0.31, "HSE06": 0.37, "DD-PBE0": 0.37, "HISS": 0.42}, "barrier_eV": {"r²SCAN": 0.82, "HSE06": 0.83, "DD-PBE0": 0.83, "HISS": 0.81}, "barrier's_range_across_methods": {"eV": 0.02, "percent_of_their_mean": 2}, "zero-point_change_eV": 0.01, "other_saddles_that_slow_it": [{"over_r²SCAN's_highest_eV": {"r²SCAN": -0.07, "HSE06": -0.03, "DD-PBE0": -0.03, "HISS": 0.01}, "imaginary_wavenumber_cm⁻¹": 133, "zero-point_change_eV": -0.02, "prefactor_THz": {"100 °C": 47.0, "250 °C": 50.0, "400 °C": 51.0}}], "rates": {"100 °C": {"prefactor_THz": 15.0, "log10_of_the_rate_per_second": {"r²SCAN": 2.1, "HSE06": 1.9, "DD-PBE0": 1.9, "HISS": 2.1}, "range_in_decades": 0.2}, "250 °C": {"prefactor_THz": 18.0, "log10_of_the_rate_per_second": {"r²SCAN": 5.3, "HSE06": 5.2, "DD-PBE0": 5.2, "HISS": 5.3}, "range_in_decades": 0.1}, "400 °C": {"prefactor_THz": 19.0, "log10_of_the_rate_per_second": {"r²SCAN": 7.1, "HSE06": 7.0, "DD-PBE0": 7.0, "HISS": 7.1}, "range_in_decades": 0.1}}, "notes": ["At the saddle, a run in relaxed HSE06 failed.", "At the end, relaxing in HSE06 led to another structure, with a move of 0.6 Å, so that has no value.", "Its rates count the other saddle given too, while the barrier and the prefactor beside them are those of r²SCAN's highest alone. A height over it is from single points at both saddles, as the search left them, with spin tested only at a narrow gap."]}]}, {"charge": "0", "start": {"vacant_O_site_in_the_perfect_film": {"its_metals_(and_how_many_O_each_has)": "Ga at 1.89 Å (4 O), Ga at 1.98 Å (5 O), In at 2.15 Å (6 O), In at 2.45 Å (6 O)", "Bader_charge_e": -1.32, "electron's_potential_energy_over_the_mean_at_O_eV": -0.24}, "trapped_electrons": {"of_the_highest_filled_level": "Ga with 3 O has 19% (and gains 0.57 e), In with 5 O has 17% (and gains 0.53 e)", "closest_of_those_metals": "Ga–In at 2.83 Å, against 3.38 in the perfect film"}}, "search": "13 relaxations at neighbouring places, 10 NEBs and 14 saddles", "ionising": "It can give electrons to the conduction band. In r²SCAN the lowest such way found has its top 0.23 eV over the start. That is only an upper bound, and has no rate, since the band lies well over its true edge at this k-point.", "hops": "None with a converged saddle and its electrons trapped all the way was found within about 3.5 eV, which doesn't show that there is none."}], "note_on_the_runs": "A run of rough relaxations has up to four, with the time of all and the steps of the longest.", "run_times": ["rough r²SCAN relaxations of a search, in our DFT code, 7 runs (179 atoms): 60 to 484 s each on 8 vCPUs (AMD EPYC).", "rough r²SCAN bands, with their saddles and descents, in our DFT code, 26 runs (179 atoms): 185 to 2,393 s each on 8 vCPUs (AMD EPYC).", "r²SCAN saddle search and single point, in our DFT code, 4 runs (179 atoms): 308 to 664 s each on 8 vCPUs (AMD EPYC).", "single points in HSE06, DD-PBE0, HISS, with the search for lower states, in our DFT code, 6 runs (179 atoms): 38 to 43 s each on one H200.", "HSE06 saddle search and single point, in our DFT code, 2 runs (179 atoms): 30 to 31 s each on one H200.", "r²SCAN relaxation and single point, in our DFT code, 3 runs (179 atoms): 232 to 280 s each on 8 vCPUs (AMD EPYC).", "HSE06 relaxation and single point, in our DFT code, 3 runs (179 atoms): 21 s each on one H200.", "the whole cell's rough r²SCAN force constants, by finite differences, in our DFT code, 4 runs (179 atoms): 174 to 193 s each on one H200.", "single point with r²SCAN, then the RPA, in our DFT code, 2 runs (179 atoms): 101 to 104 s each on one H200.", "the whole cell's rough r²SCAN force constants, by finite differences, in our DFT code, 2 runs (179 atoms): 230 to 265 s each on one H100.", "single points in r²SCAN, HSE06, DD-PBE0, HISS, with the search for lower states, in our DFT code, 4 runs (179 atoms): 40 to 62 s each on one H100."]}